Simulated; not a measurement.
{"formula": "La3Cu2Te7", "space_group": "Ama2", "property": "Bader charges", "method": {"name": "r²SCAN+rVV10, with Bader's analysis of the density", "program": "our DFT code", "known_error": "In our tests on over 100 crystals, our DFT code's and VASP's mean charges of an element differed by 0.01 e in the median, and by about 0.3 e at most, in perchlorates, where our DFT code's match a calculation with all the electrons."}, "notes": ["Sites are numbered by element in the order of the structure's list, and are given only where an element's atoms differ by 0.05 e or more.", "A Bader charge is not an oxidation state: in a salt it's usually smaller, and in an alloy it also counts how the atoms share the space.", "Our own script averages the atoms' charges, and gives any maximum of the density on a bond between two like atoms of a non-metal or metalloid to those atoms.", "Electrons between the atoms, as in an electride, count as an atom's unless the density has a maximum there.", "The values leave out spin–orbit coupling."], "structure": {"cell": {"a": 6.231, "b": 19.845, "c": 11.985}, "sites": [["La", "4b", 0.25, 0.0865, 0], ["La", "4b", 0.25, 0.3547, 0.2372], ["La", "4b", 0.25, 0.357, 0.7601], ["Cu", "4b", 0.25, 0.2229, 0.5762], ["Cu", "4b", 0.25, 0.2629, 1.0005], ["Te", "4a", 0, 0, 0.1982], ["Te", "4a", 0, 0, 0.8016], ["Te", "4b", 0.25, 0.1959, 0.1915], ["Te", "4b", 0.25, 0.1976, 0.8021], ["Te", "4b", 0.25, 0.3446, 0.5005], ["Te", "8c", 0.0018, 0.1267, 0.4998]], "relaxed_in": "r²SCAN+rVV10", "starting_structure": "a guess, made by putting other elements into another crystal's structure, and relaxing or resizing it with learned potentials"}, "values": {"mean_charges_e": {"La": 1.69, "Cu": 0.2, "Te": -0.78}, "charges_of_unlike_sites_e": {"Cu1": 0.23, "Cu2": 0.17, "Te1": -0.79, "Te2": -0.79, "Te3": -0.96, "Te4": -0.95, "Te5": -0.98, "Te6": -0.5}, "mean_basin_volumes_Å3": {"La": 22.5, "Cu": 15.6, "Te": 38.7}}, "ground_state": {"method": "r²SCAN+rVV10", "program": "our DFT code", "energy_above_hull_meV_per_atom": 46, "magnetic_order": "none"}, "run_times": {"this_property": ["Our DFT code, r²SCAN+rVV10 single point with Bader charges (24 atoms, 120 k-points): 1.8 min on 16 vCPUs (Intel Xeon)."]}}